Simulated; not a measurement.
{"formula": "Ra2OIF", "space_group": "C2/m", "property": "effective masses", "method": {"name": "r²SCAN+rVV10 without spin–orbit coupling or phonons, as the bare bands' conductivity masses, averaged over each edge's carriers at 300 K", "program": "The DFT code and BoltzTraP2 26.3.1"}, "notes": ["A carrier's mass is the harmonic mean over directions.", "The distance to the next band is the least at one k-point, among the states within 0.1 eV of the edge.", "Spin–orbit coupling on its heavy atoms can change the masses markedly.", "Values are capped at 50 mₑ. A heavier mass is only rough, and the interpolation's noise can make it far too light.", "Coordinates of k are in the reciprocal axes of the conventional cell.", "The remaining notes are on the crystal's structure and ground state.", "Nearly all the compounds of Ra from which the hull is built are copies of like elements' compounds, so a missing competing phase is likelier than usual.", "The gap in r²SCAN+rVV10 is typically 20 to 30% too narrow, by our tests."], "caution": "Some of these results are doubtful; see the notes after them.", "values": {"electron_mass_mₑ": 0.36, "electron_masses_by_direction_mₑ": {"at 5° from c": 0.39, "across that direction": 0.34}, "electron_density_of_states_mass_mₑ": 0.35, "effective_density_of_conduction_states_at_300_K_per_cm3": 5.2e+18, "conduction_bottom_at": "Γ", "distance_to_the_next_conduction_band_eV": 1.25, "hole_mass_mₑ": 5.3, "hole_masses_by_direction_mₑ": {"along b": 1.8, "at 19° from a": "over 50", "at 19° from the normal to the ab plane": "over 50"}, "hole_density_of_states_mass_mₑ": 11, "effective_density_of_valence_states_at_300_K_per_cm3": 9.1e+20, "valence_top_at": "zone-boundary point k = (0.5, 0.5, 0)", "distance_to_the_next_valence_band_eV": 0.0}, "structure": {"cell": {"a": 14.601, "b": 4.456, "c": 10.944, "beta": 120.28}, "sites": [["Ra", "4i", 0.0377, 0, 0.3064], ["Ra", "4i", 0.3478, 0, 0.9384], ["O", "4i", 0.4668, 0, 0.8229], ["I", "4i", 0.33, 0, 0.3643], ["F", "4i", 0.1528, 0, 0.9293]], "relaxed_in": "r²SCAN+rVV10", "starting_structure": "a guess, made by putting other elements into another crystal's structure, with its cell estimated from like compounds, by learned potentials and a fit to DFT's volumes"}, "ground_state": {"method": "r²SCAN+rVV10", "program": "dft", "energy_above_hull_meV_per_atom": 0, "magnetic_order": "none"}, "notes_on_the_results": {"notes": ["Holes, whose edge lies at the zone-boundary point k = (0.5, 0.5, 0): 1.79 mₑ along b, 150 at 19° from a and 320 at 19° from the normal to the ab plane, with a harmonic mean of 5.27. Their density-of-states mass, with all bands and valleys, is 10.9 mₑ. At the edge's own wavevector, the next band lies 0.05 eV lower. Among the states within 0.1 eV of the edge, that vertical distance falls to zero."], "on_the_method": {"known_error": "We have no test on bands as narrow as its holes', whose masses depend strongly on the functional, and whose real carriers often hop as small polarons, while in our tests the electrons' masses of 12 semiconductors were 8% off HSE06's."}}, "run_times": {"this_property": ["r²SCAN+rVV10 single point with band energies, 6 runs (10 atoms, 30 k-points): from 23 s (bands at 48 k-points) to 63 s (bands at 320 k-points) on 16 vCPUs (Intel Xeon), summing to 4.0 min.", "r²SCAN+rVV10 single point with band energies (10 atoms, 30 k-points, bands at 1 k-point): 65 s on 4 vCPUs (Intel Xeon).", "BoltzTraP2, band interpolation and Boltzmann transport (10 atoms, 6 bands, 433 irreducible k-points): 19 s on 4 vCPUs (AMD EPYC).", "Together these used 69 vCPU-minutes."]}}